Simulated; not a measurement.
{"material": "C2/m TaSb₂(10-1) on F-43m BeS(110)", "family": "metals on semiconductors and insulators", "design": {"substrate": "BeS", "film": "TaSb2", "fit": 1}, "method": "One abrupt interface between two stoichiometric slabs in vacuum, at 0 K, with the film strained to the substrate. Indices are on the axes of each space group's standard setting. Each crystal was relaxed beforehand in r²SCAN+rVV10 in VASP. The learned potential PET-MAD ranked its faces and endings, and with D3 chose the arrangement, and but for magnetic metals and some other magnets set the film's thinning and inner displacements and each slab's far face, which DFT holds as they are. r²SCAN+rVV10 in our DFT code (PAW, 480 eV, dipole correction) relaxed up to 6 Å on each side of the interface, and the same atoms of each slab alone, for up to three pairs of endings. The values are those of the pair with the highest work of separation less the cost of its two cuts, which is the potential's less what the bare slabs gain in DFT. Band edges are those of the unstrained bulk crystals in HSE06, plus any spin–orbit shift from r²SCAN in VASP, lined up by the atoms' potentials in each slab's middle, and followed to the interface along any field there.", "check_against_measurements": {"summary": "The barriers were compared with published measurements on 249 pairs, whatever face was measured and with a pair's two barriers related by its measured gap, and were 0.45 eV off for electrons and 0.53 for holes (root mean square), with the largest misses on wide gaps. Their differences between two substrates under one metal beat predicting none, though for electrons only narrowly without the gaps of over 5 eV, but those between two metals on one substrate didn't: they were 0.44 eV off against 0.38, though 70% of those measured at 0.2 eV or more had the right sign. The works were compared with those of 62 pairs, mostly from liquid drops on ceramics or glass and then raised by 28% (the median by which the solid metals' calculated surface energies exceed their liquids' measured surface tensions), and were 0.76 J/m² too high on average, most of all on nitrides, SiC and diamond, and their differences were worse than predicting none (1.04 against 0.54 J/m²). The dipole is unchecked. Where two metals' barriers were calculated to differ by 0.65 eV or more, the measured difference was typically a third of that, so a ranking of metals is the calculation's, and may not hold in real contacts. The 25 electron barriers that were calculated at 0.6 eV or less, with 1.5 eV or more for holes, were 0.5 eV too low on average. About a fifth of the library was added after this comparison: most of its magnets, ordered alloys and semimetals, every crystal of over 24 atoms, and those with Pr, Nd or a noble gas. Eleven electron barriers with those metals, seven of them Cr's, were then 0.77 eV off, or 0.43 without Cr on BN, which was 2.2 eV too low. Three more were stopped unfinished.", "properties": {"electron barrier": {"bar": "missed, with an error in a change of substrate of 0.63 eV, against a bar of 0.40 and 1.31 for predicting no change", "least_change_taken_as_resolved": "0.65 eV"}, "hole barrier": {"bar": "missed, with an error in a change of substrate of 0.80 eV, against a bar of 0.40 and 1.71 for predicting no change", "least_change_taken_as_resolved": "0.8 eV"}}, "failed": {"a barrier's change between two metals on one substrate": "an error of 0.44 eV, against a bar of 0.40 and 0.38 for predicting no change", "work of separation": "an error in a change of 1.04 J/m², against a bar of 0.45 and 0.54 for predicting no change"}}, "known_limit": "Against measurements of liquid metals on crystals with a gap, this method's works of separation did worse than predicting no change. They are those of ideal, clean faces, and can be many times the measured ones, above all on diamond, SiC and nitrides. Our DFT code often warns that a k-mesh, which is shifted off Γ, lacks the crystal's symmetry. For 107 bulk crystals with that warning, the HSE06 gaps were within 0.1 eV of VASP's. Its effect on the slabs is untested.", "warnings": ["Nothing tests how far the two crystals would react in time, or whether this interface could be grown. Other faces, endings or oxygen contents can give very different values."], "caution": "Some of these results are doubtful; see the notes after them.", "substrate": {"formula": "BeS", "space_group": "F-43m", "lattice_lengths_A": [4.865, 4.865, 4.865], "face": "(110)", "cells_in_the_ending": 1, "outer_planes_before_relaxing": "BeS, BeS at 1.7 Å", "on_the_relaxed_bare_face": "each element's outermost atom lies at a depth of 0.0 Å for S and 0.5 Å for Be", "hse06_gap_eV": 4.08, "r2scan_rvv10_gap_without_spin_orbit_coupling_eV": 3.53, "spin_orbit_coupling_included": false, "bare_ionisation_energy_eV": 7.17, "bare_electron_affinity_eV": 3.1}, "film": {"formula": "TaSb2", "space_group": "C2/m", "lattice_lengths_A": [10.245, 3.672, 8.328], "face": "(10-1)", "cells_in_the_ending": 1, "outer_planes_before_relaxing": "Sb, Sb at 0.7 Å, Ta at 1.3 Å, Ta at 1.9 Å", "on_the_relaxed_bare_face": "each element's outermost atom lies at a depth of 0.0 Å for Sb and 1.4 Å for Ta", "note": "The lattice lengths are the unstrained crystal's, and the bare levels the strained film's.", "bare_work_function_eV": 4.92}, "fit": "4 cells of TaSb₂(10-1) on 8 of BeS(110), with [1-11] along [001], in 133.9 Å² and 248 atoms; the film is strained by +0.9% and −3.6% in the plane and +1.1% along its normal", "values": {"electron_barrier_eV": 1.89, "hole_barrier_eV": 2.19, "work_of_separation_J_per_m2": 0.22, "shortest_distance_across_A": 3.11, "interface_dipole_eV": -0.07}, "standard_errors": {}, "definitions": {"electron_barrier_eV": "The substrate's conduction edge less the Fermi level.", "hole_barrier_eV": "The Fermi level less the substrate's valence edge.", "work_of_separation_J_per_m2": "The energy to part the interface into two relaxed slabs, with the film still strained.", "shortest_distance_across_A": "The shortest distance between an atom of the substrate and one of the film.", "interface_dipole_eV": "How far joining raises the film's levels against the substrate's, from where a common vacuum level puts them."}, "search": ["the learned potential PET-MAD, with D3's dispersion, relaxed 32 placings, and has a work of separation of 0.32 J/m² for this one", "BeS ends, before relaxing and in one cell of its face, in BeS, BeS at 1.7 Å", "TaSb₂ ends, before relaxing and in one cell of its face, in Sb, Sb at 0.7 Å, Ta at 1.3 Å, Ta at 1.9 Å"], "other_endings": [], "bonding": "shortest distance across 3.11 Å (Sb–Be, the film's atom first); contacts within 1.17 times their covalent radii and 0.7 Å of both atoms' shortest: none", "structure": {"cell_A": [[0.0, 9.729, 0.0], [-13.76, -4.865, 0.0], [0.0, 0.0, 44.8]], "symbols": "Be S Be S Be S Be S Be S Be S Be S Be S Be S Be S Be S Be S Be S Be S Be S Be S Be S Be S Be S Be S Be S Be S Be S Be S Be S Be S Be S Be S Be S Be S Be S Be S Be S Be S Be S Be S Be S Be S Be S Be S Be S Be S Be S Be S Be S Be S Be S Be S Be S Be S Be S Be S Be S Be S Be S Be S Be S Be S Be S Be S Be S Be S Be S Be S Be S Be S Be S Be S Be S Be S Be S Be S Be S Be S Be S Be S Be S Be S Be S Be S Be S Be S Be S Be S Be S Be S Be S Be S Sb Sb Ta Ta Sb Sb Sb Sb Ta Ta Sb Sb Sb Sb Ta Ta Sb Sb Sb Sb Ta Ta Sb Sb Sb Sb Ta Ta Sb Sb Sb Sb Ta Ta Sb Sb Sb Sb Ta Ta Sb Sb Sb Sb Ta Ta Sb Sb Sb Sb Ta Ta Sb Sb Sb Sb Ta Ta Sb Sb Sb Sb Ta Ta Sb Sb Sb Sb Ta Ta Sb Sb", "substrate_atoms": 176, "positions_from_the_learned_potential_A": [[-10.32, -0.34, 7.4], [-8.6, 3.59, 6.91], [-8.6, 2.43, 8.66], [-10.32, 1.22, 8.72], [-10.32, -0.0, 10.45], [-8.6, 3.64, 10.41], [-8.6, 2.43, 12.14], [-10.32, 1.22, 12.14], [-10.32, -0.0, 13.86], [-8.6, 3.65, 13.86], [-8.6, 2.43, 15.58], [-10.32, 1.22, 15.58], [-10.32, 0.0, 17.3], [-8.6, 3.65, 17.3], [-8.6, 2.43, 19.02], [-10.32, 1.22, 19.02], [-10.32, -0.01, 20.69], [-8.59, 3.65, 20.72], [-8.59, 2.42, 22.43], [-10.33, 1.23, 22.42], [-10.3, -0.31, 23.73], [-8.64, 3.57, 24.14], [-10.32, 4.53, 7.4], [-8.6, -1.27, 6.91], [-8.6, -2.43, 8.66], [-10.32, -3.64, 8.72], [-10.32, 4.86, 10.45], [-8.6, -1.22, 10.41], [-8.6, -2.43, 12.14], [-10.32, 6.08, 12.14], [-10.32, 4.86, 13.86], [-8.6, -1.22, 13.86], [-8.6, -2.43, 15.58], [-10.32, 6.08, 15.58], [-10.32, 4.86, 17.3], [-8.6, -1.22, 17.3], [-8.6, -2.43, 19.02], [-10.32, -3.65, 19.02], [-10.32, 4.86, 20.7], [-8.59, -1.22, 20.74], [-8.57, -2.45, 22.47], [-10.32, -3.61, 22.42], [-10.33, 4.55, 23.69], [-8.6, -1.27, 24.21], [-6.88, -0.34, 7.4], [-5.16, 3.59, 6.91], [-5.16, 2.43, 8.66], [-6.88, 1.22, 8.72], [-6.88, -0.0, 10.45], [-5.16, 3.64, 10.41], [-5.16, 2.43, 12.14], [-6.88, 1.22, 12.14], [-6.88, 0.0, 13.86], [-5.16, 3.65, 13.86], [-5.16, 2.43, 15.58], [-6.88, 1.22, 15.58], [-6.88, -0.0, 17.3], [-5.16, 3.65, 17.3], [-5.16, 2.43, 19.02], [-6.88, 1.22, 19.02], [-6.87, -0.01, 20.71], [-5.16, 3.65, 20.73], [-5.14, 2.45, 22.47], [-6.87, 1.22, 22.44], [-6.86, -0.32, 23.76], [-5.11, 3.55, 24.21], [-6.88, 4.53, 7.4], [-5.16, -1.27, 6.91], [-5.16, 7.3, 8.66], [-6.88, 6.08, 8.72], [-6.88, 4.86, 10.45], [-5.16, -1.22, 10.41], [-5.16, 7.3, 12.14], [-6.88, 6.08, 12.14], [-6.88, 4.86, 13.86], [-5.16, -1.22, 13.86], [-5.16, 7.3, 15.58], [-6.88, 6.08, 15.58], [-6.88, 4.86, 17.3], [-5.16, -1.22, 17.3], [-5.16, 7.3, 19.02], [-6.88, 6.08, 19.02], [-6.87, 4.87, 20.74], [-5.16, -1.23, 20.75], [-5.16, 7.28, 22.51], [-6.87, 6.05, 22.52], [-6.86, 4.62, 24.06], [-5.16, -1.27, 24.26], [-3.44, -0.34, 7.4], [-1.72, 3.59, 6.91], [-1.72, 2.43, 8.66], [-3.44, 1.22, 8.72], [-3.44, -0.0, 10.45], [-1.72, 3.64, 10.41], [-1.72, 2.43, 12.14], [-3.44, 1.22, 12.14], [-3.44, 0.0, 13.86], [-1.72, 3.65, 13.86], [-1.72, 2.43, 15.58], [-3.44, 1.22, 15.58], [-3.44, 0.0, 17.3], [-1.72, 3.65, 17.3], [-1.72, 2.43, 19.02], [-3.44, 1.22, 19.02], [-3.44, -0.01, 20.71], [-1.73, 3.66, 20.74], [-1.73, 2.46, 22.47], [-3.44, 1.23, 22.44], [-3.46, -0.3, 23.77], [-1.7, 3.63, 24.21], [-3.44, 4.53, 7.4], [-1.72, 8.45, 6.91], [-1.72, 7.3, 8.66], [-3.44, 6.08, 8.72], [-3.44, 4.86, 10.45], [-1.72, 8.51, 10.41], [-1.72, 7.3, 12.14], [-3.44, 6.08, 12.14], [-3.44, 4.86, 13.86], [-1.72, 8.51, 13.86], [-1.72, 7.3, 15.58], [-3.44, 6.08, 15.58], [-3.44, 4.86, 17.3], [-1.72, 8.51, 17.3], [-1.72, 7.3, 19.02], [-3.44, 6.08, 19.02], [-3.45, 4.88, 20.74], [-1.72, 8.51, 20.75], [-1.75, 7.31, 22.5], [-3.44, 6.09, 22.49], [-3.44, 4.72, 24.04], [-1.73, 8.49, 24.25], [-0.0, 9.39, 7.4], [-12.04, -1.27, 6.91], [-12.04, -2.43, 8.66], [-13.76, -3.64, 8.72], [-13.76, 4.86, 10.45], [-12.04, -1.22, 10.41], [-12.04, -2.43, 12.14], [0.0, 1.22, 12.14], [-13.76, -4.86, 13.86], [-12.04, -1.22, 13.86], [-12.04, -2.43, 15.58], [-13.76, -3.65, 15.58], [-13.76, 4.86, 17.3], [-12.04, -1.22, 17.3], [-12.04, -2.43, 19.02], [-13.76, -3.65, 19.02], [-0.01, 0.0, 20.7], [-12.05, -1.21, 20.73], [-12.05, -2.42, 22.46], [-0.01, 1.25, 22.43], [-0.04, 9.43, 23.73], [-12.04, -1.22, 24.2], [-0.0, 4.53, 7.4], [-12.04, 3.59, 6.91], [-12.04, 2.43, 8.66], [-13.76, 1.22, 8.72], [-13.76, -0.0, 10.45], [-12.04, 3.64, 10.41], [-12.04, 2.43, 12.14], [0.0, 6.08, 12.14], [-13.76, -0.0, 13.86], [-12.04, 3.65, 13.86], [-12.04, 2.43, 15.58], [-13.76, 1.22, 15.58], [-13.76, -0.0, 17.3], [-12.04, 3.65, 17.3], [-12.04, 2.43, 19.02], [-13.76, 1.22, 19.02], [-0.01, 4.87, 20.71], [-12.04, 3.65, 20.73], [-12.04, 2.44, 22.45], [-0.01, 6.12, 22.44], [-0.0, 4.61, 23.79], [-12.05, 3.64, 24.17], [-7.49, 6.53, 37.89], [-8.83, 0.3, 37.4], [-6.45, -0.9, 36.42], [-8.81, 4.94, 35.87], [-9.74, 2.26, 35.56], [-7.73, -2.59, 34.52], [-10.45, -0.78, 33.96], [-8.39, 3.99, 33.23], [-9.39, 1.46, 32.62], [-8.29, -1.29, 31.97], [-9.29, 5.89, 31.4], [-7.23, 0.96, 30.65], [-9.95, 2.74, 30.09], [-7.91, -2.11, 29.09], [-5.4, 6.19, 28.74], [-11.24, 1.01, 28.18], [-8.82, -0.1, 27.31], [-6.78, 4.71, 26.79], [-10.93, 5.31, 37.89], [-12.27, -0.91, 37.4], [-9.89, -2.11, 36.42], [-12.25, 3.72, 35.87], [-13.18, 1.05, 35.56], [-11.17, -3.81, 34.52], [-0.13, 2.87, 33.96], [-11.83, 2.77, 33.23], [-12.83, 0.24, 32.62], [-11.74, -2.53, 31.97], [-12.75, 4.66, 31.38], [-10.68, -0.28, 30.66], [-13.4, 1.5, 30.09], [-11.39, -3.38, 29.09], [-8.88, 4.97, 28.76], [-0.96, 4.66, 28.2], [-12.34, -1.4, 27.3], [-10.17, 3.32, 26.9], [-0.61, 8.96, 37.89], [-1.95, 2.74, 37.4], [-13.33, -3.33, 36.42], [-1.93, 7.37, 35.87], [-2.86, 4.7, 35.56], [-0.85, -0.16, 34.52], [-3.57, 1.65, 33.96], [-1.51, 6.42, 33.23], [-2.51, 3.89, 32.62], [-1.43, 1.12, 31.97], [-2.42, 8.31, 31.36], [-0.36, 3.36, 30.66], [-3.06, 5.17, 30.11], [-1.1, 0.31, 29.03], [-12.37, 3.71, 28.75], [-4.36, 3.53, 28.18], [-2.01, 2.28, 27.07], [-13.64, 2.02, 26.75], [-4.05, 7.74, 37.89], [-5.39, 1.52, 37.4], [-3.01, 0.32, 36.42], [-5.37, 6.15, 35.87], [-6.3, 3.48, 35.56], [-4.29, -1.38, 34.52], [-7.01, 0.44, 33.96], [-4.95, 5.2, 33.23], [-5.95, 2.67, 32.62], [-4.86, -0.07, 31.96], [-5.84, 7.11, 31.4], [-3.79, 2.18, 30.65], [-6.49, 3.98, 30.11], [-4.49, -0.86, 29.03], [-2.0, 7.35, 28.7], [-7.72, 2.31, 28.18], [-5.36, 1.12, 27.13], [-3.35, 5.82, 26.66]], "relaxed_positions_A": [[-10.32, -0.34, 7.4], [-8.6, 3.59, 6.91], [-8.6, 2.43, 8.66], [-10.32, 1.22, 8.72], [-10.32, -0.0, 10.45], [-8.6, 3.64, 10.41], [-8.6, 2.43, 12.14], [-10.32, 1.22, 12.14], [-10.32, 0.0, 13.86], [-8.6, 3.65, 13.86], [-8.6, 2.43, 15.58], [-10.32, 1.22, 15.58], [-10.32, 0.0, 17.3], [-8.6, 3.65, 17.3], [-8.6, 2.43, 19.02], [-10.32, 1.22, 19.02], [-10.31, -0.01, 20.71], [-8.59, 3.64, 20.72], [-8.58, 2.42, 22.44], [-10.31, 1.22, 22.42], [-10.28, -0.31, 23.76], [-8.6, 3.58, 24.15], [-10.32, 4.53, 7.4], [-8.6, -1.27, 6.91], [-8.6, -2.43, 8.66], [-10.32, -3.64, 8.72], [-10.32, 4.86, 10.45], [-8.6, -1.22, 10.41], [-8.6, -2.43, 12.14], [-10.32, 6.08, 12.14], [-10.32, 4.86, 13.86], [-8.6, -1.22, 13.86], [-8.6, -2.43, 15.58], [-10.32, 6.08, 15.58], [-10.32, 4.86, 17.3], [-8.6, -1.22, 17.3], [-8.6, -2.43, 19.02], [-10.32, -3.65, 19.02], [-10.31, 4.86, 20.7], [-8.59, -1.23, 20.73], [-8.57, -2.44, 22.47], [-10.3, -3.63, 22.42], [-10.31, 4.56, 23.74], [-8.58, -1.28, 24.2], [-6.88, -0.34, 7.4], [-5.16, 3.59, 6.91], [-5.16, 2.43, 8.66], [-6.88, 1.22, 8.72], [-6.88, -0.0, 10.45], [-5.16, 3.64, 10.41], [-5.16, 2.43, 12.14], [-6.88, 1.22, 12.14], [-6.88, 0.0, 13.86], [-5.16, 3.65, 13.86], [-5.16, 2.43, 15.58], [-6.88, 1.22, 15.58], [-6.88, 0.0, 17.3], [-5.16, 3.65, 17.3], [-5.16, 2.43, 19.02], [-6.88, 1.22, 19.02], [-6.86, -0.01, 20.71], [-5.15, 3.65, 20.73], [-5.14, 2.44, 22.48], [-6.86, 1.22, 22.44], [-6.86, -0.3, 23.79], [-5.11, 3.57, 24.21], [-6.88, 4.53, 7.4], [-5.16, -1.27, 6.91], [-5.16, 7.3, 8.66], [-6.88, 6.08, 8.72], [-6.88, 4.86, 10.45], [-5.16, -1.22, 10.41], [-5.16, 7.3, 12.14], [-6.88, 6.08, 12.14], [-6.88, 4.86, 13.86], [-5.16, -1.22, 13.86], [-5.16, 7.3, 15.58], [-6.88, 6.08, 15.58], [-6.88, 4.86, 17.3], [-5.16, -1.22, 17.3], [-5.16, 7.3, 19.02], [-6.88, 6.08, 19.02], [-6.87, 4.86, 20.73], [-5.15, -1.23, 20.74], [-5.15, 7.3, 22.52], [-6.86, 6.07, 22.48], [-6.85, 4.59, 23.92], [-5.15, -1.26, 24.26], [-3.44, -0.34, 7.4], [-1.72, 3.59, 6.91], [-1.72, 2.43, 8.66], [-3.44, 1.22, 8.72], [-3.44, -0.0, 10.45], [-1.72, 3.64, 10.41], [-1.72, 2.43, 12.14], [-3.44, 1.22, 12.14], [-3.44, 0.0, 13.86], [-1.72, 3.65, 13.86], [-1.72, 2.43, 15.58], [-3.44, 1.22, 15.58], [-3.44, 0.0, 17.3], [-1.72, 3.65, 17.3], [-1.72, 2.43, 19.02], [-3.44, 1.22, 19.02], [-3.44, -0.0, 20.72], [-1.72, 3.65, 20.73], [-1.72, 2.46, 22.49], [-3.43, 1.23, 22.44], [-3.45, -0.28, 23.8], [-1.68, 3.63, 24.22], [-3.44, 4.53, 7.4], [-1.72, 8.45, 6.91], [-1.72, 7.3, 8.66], [-3.44, 6.08, 8.72], [-3.44, 4.86, 10.45], [-1.72, 8.51, 10.41], [-1.72, 7.3, 12.14], [-3.44, 6.08, 12.14], [-3.44, 4.86, 13.86], [-1.72, 8.51, 13.86], [-1.72, 7.3, 15.58], [-3.44, 6.08, 15.58], [-3.44, 4.86, 17.3], [-1.72, 8.51, 17.3], [-1.72, 7.3, 19.02], [-3.44, 6.08, 19.02], [-3.44, 4.87, 20.74], [-1.72, 8.51, 20.74], [-1.73, 7.32, 22.51], [-3.43, 6.09, 22.48], [-3.42, 4.66, 23.97], [-1.72, 8.5, 24.25], [-0.0, 9.39, 7.4], [-12.04, -1.27, 6.91], [-12.04, -2.43, 8.66], [-13.76, -3.64, 8.72], [-13.76, 4.86, 10.45], [-12.04, -1.22, 10.41], [-12.04, -2.43, 12.14], [0.0, 1.22, 12.14], [-13.76, -4.86, 13.86], [-12.04, -1.22, 13.86], [-12.04, -2.43, 15.58], [-13.76, -3.65, 15.58], [-13.76, 4.86, 17.3], [-12.04, -1.22, 17.3], [-12.04, -2.43, 19.02], [-13.76, -3.65, 19.02], [-0.0, -0.0, 20.71], [-12.04, -1.22, 20.72], [-12.03, -2.43, 22.46], [0.0, 1.24, 22.42], [-0.01, 9.45, 23.76], [-12.01, -1.25, 24.18], [-0.0, 4.53, 7.4], [-12.04, 3.59, 6.91], [-12.04, 2.43, 8.66], [-13.76, 1.22, 8.72], [-13.76, -0.0, 10.45], [-12.04, 3.64, 10.41], [-12.04, 2.43, 12.14], [0.0, 6.08, 12.14], [-13.76, 0.0, 13.86], [-12.04, 3.65, 13.86], [-12.04, 2.43, 15.58], [-13.76, 1.22, 15.58], [-13.76, 0.0, 17.3], [-12.04, 3.65, 17.3], [-12.04, 2.43, 19.02], [-13.76, 1.22, 19.02], [-0.0, 4.86, 20.71], [-12.03, 3.65, 20.72], [-12.04, 2.44, 22.46], [0.0, 6.11, 22.44], [0.03, 4.6, 23.79], [-12.04, 3.63, 24.17], [-7.52, 6.49, 38.13], [-8.87, 0.26, 37.64], [-6.48, -0.94, 36.66], [-8.84, 4.9, 36.11], [-9.78, 2.22, 35.8], [-7.77, -2.63, 34.76], [-10.49, -0.82, 34.2], [-8.42, 3.95, 33.47], [-9.43, 1.42, 32.86], [-8.33, -1.33, 32.2], [-9.31, 5.86, 31.64], [-7.28, 0.95, 30.89], [-10.01, 2.75, 30.33], [-7.99, -2.09, 29.33], [-5.46, 6.22, 28.93], [-11.3, 1.05, 28.43], [-8.88, -0.09, 27.52], [-6.84, 4.65, 27.03], [-10.96, 5.27, 38.13], [-12.31, -0.95, 37.64], [-9.92, -2.15, 36.66], [-12.28, 3.68, 36.11], [-13.22, 1.01, 35.8], [-11.21, -3.85, 34.76], [-0.17, 2.83, 34.2], [-11.86, 2.73, 33.47], [-12.87, 0.2, 32.86], [-11.78, -2.55, 32.22], [-12.77, 4.63, 31.64], [-10.72, -0.28, 30.91], [-13.45, 1.52, 30.31], [-11.45, -3.33, 29.39], [-8.94, 4.99, 28.97], [-1.02, 4.69, 28.41], [-12.4, -1.4, 27.56], [-10.26, 3.34, 27.1], [-0.64, 8.92, 38.13], [-1.99, 2.7, 37.64], [-13.36, -3.37, 36.66], [-1.96, 7.33, 36.11], [-2.9, 4.66, 35.8], [-0.89, -0.2, 34.76], [-3.61, 1.61, 34.2], [-1.54, 6.38, 33.47], [-2.55, 3.85, 32.86], [-1.47, 1.1, 32.21], [-2.43, 8.28, 31.61], [-0.41, 3.37, 30.9], [-3.12, 5.18, 30.31], [-1.13, 0.33, 29.35], [-12.39, 3.75, 28.97], [-4.45, 3.52, 28.4], [-2.09, 2.21, 27.42], [-13.67, 2.07, 27.02], [-4.08, 7.7, 38.13], [-5.43, 1.48, 37.64], [-3.04, 0.28, 36.66], [-5.4, 6.11, 36.11], [-6.34, 3.44, 35.8], [-4.33, -1.42, 34.76], [-7.05, 0.4, 34.2], [-4.98, 5.16, 33.47], [-5.99, 2.63, 32.86], [-4.89, -0.11, 32.19], [-5.87, 7.08, 31.62], [-3.85, 2.17, 30.9], [-6.56, 4.0, 30.32], [-4.55, -0.85, 29.32], [-2.03, 7.39, 28.91], [-7.83, 2.33, 28.42], [-5.45, 1.08, 27.4], [-3.36, 5.77, 26.94]], "largest_force_eV_per_A": 0.066}, "notes_on_the_results": {"warnings": ["TaSb₂ has few states at its Fermi level, which its faces, strain or doping can therefore move, and it's calculated without spin–orbit coupling."]}, "run_times": ["structure search with the learned potential PET-MAD and D3 (248 atoms): 312 s on 16 vCPUs (AMD EPYC).", "r²SCAN+rVV10 potentials and edges of a bulk crystal in our DFT code (2 atoms): 4 s on 16 vCPUs (AMD EPYC).", "HSE06 band edges of a bulk crystal in our DFT code (2 atoms): 6 s on 16 vCPUs (AMD EPYC).", "r²SCAN+rVV10 relaxation of a slab in our DFT code, 3 runs (72 to 248 atoms): 140 to 617 s each on 16 vCPUs (Intel Xeon).", "r²SCAN+rVV10 single point of a slab in our DFT code (248 atoms): 371 s on 60 vCPUs (AMD EPYC).", "r²SCAN+rVV10 single point of a slab in our DFT code, 2 runs (72 to 176 atoms): 307 to 519 s each on 16 vCPUs (Intel Xeon)."]}